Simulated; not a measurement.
{"material": "P-3m1 HfS₂(0001) on Pnma GeS(100)", "family": "junctions of semiconductors and insulators", "design": {"substrate": "GeS", "film": "HfS2", "fit": 1}, "method": "One abrupt interface between two stoichiometric slabs in vacuum, at 0 K, with the film strained to the substrate. Indices are on the axes of each space group's standard setting. Each crystal was relaxed beforehand in r²SCAN+rVV10 in VASP. The learned potential PET-MAD ranked its faces and endings, and with D3 chose the arrangement, and but for magnetic metals and some other magnets set the film's thinning and inner displacements and each slab's far face, which DFT holds as they are. r²SCAN+rVV10 in our DFT code (PAW, 480 eV, dipole correction) relaxed up to 6 Å on each side of the interface, and the same atoms of each slab alone, for up to three pairs of endings. The values are those of the pair with the highest work of separation less the cost of its two cuts, which is the potential's less what the bare slabs gain in DFT. Band edges are those of the unstrained bulk crystals in HSE06, plus any spin–orbit shift from r²SCAN in VASP, lined up by the atoms' potentials in each slab's middle, and followed to the interface along any field there.", "check_against_measurements": {"summary": "The valence offsets were compared with published measurements on 103 pairs, whatever face was measured, and the conduction offsets on 40, many of them derived from measured gaps. They were 0.91 and 0.93 eV off (root mean square). Half of the valence offsets were within 0.38 eV, but 19 missed by over 1 eV, and the worst by 3.9 eV. Sorted afterwards, those with a face that is said to be made neutral by a partly filled plane, or with a warning of a field, did no better than predicting no change, and those with a gap of over 6 eV were about 1.2 eV off. The work and the dipole are unchecked. About a fifth of the library was added after this comparison: most of its magnets, ordered alloys and semimetals, every crystal of over 24 atoms, and those with Pr, Nd or a noble gas.", "properties": {"valence offset": {"bar": "missed, with a mean error in a change of 0.92 eV, against a bar of 0.35 and 1.76 for predicting no change", "least_change_taken_as_resolved": "0.95 eV"}, "conduction offset": {"bar": "missed, with a mean error in a change of 0.70 eV, against a bar of 0.35 and 1.42 for predicting no change", "least_change_taken_as_resolved": "0.95 eV"}}}, "warnings": ["Nothing tests how far the two crystals would react in time, or whether this interface could be grown. Other faces, endings or oxygen contents can give very different values."], "substrate": {"formula": "GeS", "space_group": "Pnma", "lattice_lengths_A": [10.519, 3.602, 4.409], "face": "(100)", "cells_in_the_ending": 1, "outer_planes_before_relaxing": "GeS, GeS at 2.5 Å", "on_the_relaxed_bare_face": "each element's outermost atom lies at a depth of 0.0 Å for Ge and 0.3 Å for S", "hse06_gap_eV": 1.69, "r2scan_rvv10_gap_without_spin_orbit_coupling_eV": 1.3, "spin_orbit_coupling_included": true, "bare_ionisation_energy_eV": 5.16, "bare_electron_affinity_eV": 3.47}, "film": {"formula": "HfS2", "space_group": "P-3m1", "lattice_lengths_A": [3.63, 3.63, 5.885], "face": "(0001)", "cells_in_the_ending": 1, "outer_planes_before_relaxing": "S, Hf at 1.4 Å, S at 2.9 Å", "on_the_relaxed_bare_face": "each element's outermost atom lies at a depth of 0.0 Å for S and 1.4 Å for Hf", "note": "The lattice lengths are the unstrained crystal's, and the bare levels the strained film's.", "hse06_gap_eV": 1.85, "r2scan_rvv10_gap_without_spin_orbit_coupling_eV": 1.33, "spin_orbit_coupling_included": true, "bare_ionisation_energy_eV": 6.82, "bare_electron_affinity_eV": 4.97}, "fit": "7 cells of HfS₂(0001) on 5 of GeS(100), with [11-20] along [010], in 79.4 Å² and 184 atoms; the film is strained by +3.9% and −4.3% in the plane and +0.6% along its normal", "values": {"valence_offset_eV": -1.25, "conduction_offset_eV": -1.09, "work_of_separation_J_per_m2": 0.31, "shortest_distance_across_A": 3.24, "interface_dipole_eV": 0.41, "alignment": "staggered (type II), with the lower conduction edge in HfS₂ and the higher valence edge in GeS"}, "standard_errors": {}, "definitions": {"valence_offset_eV": "The film's valence edge less the substrate's.", "conduction_offset_eV": "The film's conduction edge less the substrate's.", "work_of_separation_J_per_m2": "The energy to part the interface into two relaxed slabs, with the film still strained.", "shortest_distance_across_A": "The shortest distance between an atom of the substrate and one of the film.", "interface_dipole_eV": "How far joining raises the film's levels against the substrate's, from where a common vacuum level puts them."}, "search": ["the learned potential PET-MAD, with D3's dispersion, relaxed 32 placings, and has a work of separation of 0.36 J/m² for this one", "GeS ends, before relaxing and in one cell of its face, in GeS, GeS at 2.5 Å", "HfS₂ ends, before relaxing and in one cell of its face, in S, Hf at 1.4 Å, S at 2.9 Å"], "other_endings": [], "bonding": "shortest distance across 3.24 Å (S–Ge, the film's atom first); contacts within 1.17 times their covalent radii and 0.7 Å of both atoms' shortest: none", "structure": {"cell_A": [[3.602, 0.0, 0.0], [0.0, 22.047, 0.0], [0.0, 0.0, 61.44]], "symbols": "Ge S S Ge Ge S S Ge Ge S S Ge Ge S S Ge Ge S S Ge Ge S S Ge Ge S S Ge Ge S S Ge Ge S S Ge Ge S S Ge Ge S S Ge Ge S S Ge Ge S S Ge Ge S S Ge Ge S S Ge Ge S S Ge Ge S S Ge Ge S S Ge Ge S S Ge Ge S S Ge Ge S S Ge Ge S S Ge Ge S S Ge Ge S S Ge Ge S S Ge S Hf S S Hf S S Hf S S Hf S S Hf S S Hf S S Hf S S Hf S S Hf S S Hf S S Hf S S Hf S S Hf S S Hf S S Hf S S Hf S S Hf S S Hf S S Hf S S Hf S S Hf S S Hf S S Hf S S Hf S S Hf S S Hf S S Hf S S Hf S", "substrate_atoms": 100, "positions_from_the_learned_potential_A": [[2.7, 2.65, 6.92], [0.9, 4.25, 7.23], [2.7, 2.06, 9.26], [0.9, 0.46, 9.57], [2.7, 3.83, 12.29], [0.9, 2.24, 12.58], [2.7, 0.03, 14.65], [0.9, 1.63, 14.95], [2.7, 2.78, 17.55], [0.9, 4.38, 17.84], [2.7, 2.17, 19.91], [0.9, 0.58, 20.21], [2.7, 3.83, 22.81], [0.9, 2.24, 23.1], [2.7, 0.03, 25.17], [0.9, 1.63, 25.47], [2.69, 2.69, 28.24], [0.88, 4.3, 28.5], [2.7, 2.09, 30.57], [0.9, 0.46, 30.85], [2.7, 7.06, 6.92], [0.9, 8.66, 7.23], [2.7, 6.47, 9.26], [0.9, 4.87, 9.57], [2.7, 8.24, 12.29], [0.9, 6.64, 12.58], [2.7, 4.44, 14.65], [0.9, 6.03, 14.95], [2.7, 7.19, 17.55], [0.9, 8.79, 17.84], [2.7, 6.58, 19.91], [0.9, 4.99, 20.21], [2.7, 8.24, 22.81], [0.9, 6.64, 23.1], [2.7, 4.44, 25.17], [0.9, 6.03, 25.47], [2.68, 7.09, 28.23], [0.88, 8.7, 28.47], [2.67, 6.53, 30.56], [0.87, 4.91, 30.86], [2.7, 11.46, 6.92], [0.9, 13.07, 7.23], [2.7, 10.87, 9.26], [0.9, 9.28, 9.57], [2.7, 12.65, 12.29], [0.9, 11.05, 12.58], [2.7, 8.85, 14.65], [0.9, 10.44, 14.95], [2.7, 11.6, 17.55], [0.9, 13.2, 17.84], [2.7, 10.99, 19.91], [0.9, 9.4, 20.21], [2.7, 12.65, 22.81], [0.9, 11.05, 23.1], [2.7, 8.85, 25.17], [0.9, 10.44, 25.47], [2.7, 11.53, 28.11], [0.9, 13.12, 28.36], [2.69, 10.97, 30.46], [0.89, 9.36, 30.81], [2.7, 15.87, 6.92], [0.9, 17.47, 7.23], [2.7, 15.28, 9.26], [0.9, 13.69, 9.57], [2.7, 17.06, 12.29], [0.9, 15.46, 12.58], [2.7, 13.26, 14.65], [0.9, 14.85, 14.95], [2.7, 16.01, 17.55], [0.9, 17.61, 17.84], [2.7, 15.4, 19.91], [0.9, 13.81, 20.21], [2.7, 17.06, 22.81], [0.9, 15.46, 23.1], [2.7, 13.26, 25.17], [0.9, 14.85, 25.47], [2.72, 15.91, 28.24], [0.93, 17.51, 28.51], [2.71, 15.27, 30.56], [0.91, 13.64, 30.77], [2.7, 20.28, 6.92], [0.9, 21.88, 7.23], [2.7, 19.69, 9.26], [0.9, 18.09, 9.57], [2.7, 21.47, 12.29], [0.9, 19.87, 12.58], [2.7, 17.67, 14.65], [0.9, 19.26, 14.95], [2.7, 20.42, 17.55], [0.9, 22.02, 17.84], [2.7, 19.81, 19.91], [0.9, 18.22, 20.21], [2.7, 21.47, 22.81], [0.9, 19.87, 23.1], [2.7, 17.67, 25.17], [0.9, 19.26, 25.47], [2.73, 20.33, 28.19], [0.92, 21.93, 28.46], [2.75, 19.75, 30.53], [0.95, 18.14, 30.86], [0.85, 5.24, 54.52], [2.7, 6.3, 53.08], [2.48, 4.21, 51.64], [0.69, 5.3, 48.64], [2.54, 6.36, 47.2], [2.33, 4.26, 45.76], [0.69, 5.3, 42.72], [2.54, 6.36, 41.28], [2.33, 4.26, 39.84], [0.56, 5.32, 36.84], [2.4, 6.39, 35.41], [2.21, 4.3, 33.95], [2.39, 2.1, 54.52], [0.64, 3.15, 53.08], [0.43, 1.06, 51.64], [2.23, 2.15, 48.64], [0.48, 3.21, 47.2], [0.27, 1.11, 45.76], [2.23, 2.15, 42.72], [0.48, 3.21, 41.28], [0.27, 1.11, 39.84], [2.11, 2.18, 36.83], [0.35, 3.24, 35.41], [0.13, 1.15, 33.95], [0.33, 20.99, 54.52], [2.18, 0.0, 53.08], [1.97, 19.96, 51.64], [0.17, 21.04, 48.64], [2.03, 0.06, 47.2], [1.82, 20.01, 45.76], [0.17, 21.04, 42.72], [2.03, 0.06, 41.28], [1.82, 20.01, 39.84], [0.03, 21.08, 36.83], [1.87, 0.08, 35.4], [1.65, 20.04, 33.95], [1.88, 17.84, 54.52], [0.12, 18.9, 53.08], [3.51, 16.81, 51.64], [1.72, 17.89, 48.64], [3.57, 18.95, 47.2], [3.36, 16.86, 45.76], [1.72, 17.89, 42.72], [3.57, 18.95, 41.28], [3.36, 16.86, 39.84], [1.56, 17.93, 36.84], [3.4, 18.98, 35.41], [3.2, 16.9, 33.95], [3.42, 14.69, 54.52], [1.67, 15.75, 53.08], [1.46, 13.66, 51.64], [3.26, 14.74, 48.64], [1.51, 15.8, 47.2], [1.3, 13.71, 45.76], [3.26, 14.74, 42.72], [1.51, 15.8, 41.28], [1.3, 13.71, 39.84], [3.11, 14.77, 36.82], [1.35, 15.85, 35.4], [1.15, 13.75, 33.95], [1.36, 11.54, 54.52], [3.21, 12.6, 53.08], [3.0, 10.51, 51.64], [1.2, 11.59, 48.64], [3.06, 12.65, 47.2], [2.84, 10.56, 45.76], [1.2, 11.59, 42.72], [3.06, 12.65, 41.28], [2.84, 10.56, 39.84], [1.06, 11.63, 36.82], [2.9, 12.68, 35.4], [2.7, 10.58, 33.95], [2.91, 8.39, 54.52], [1.15, 9.45, 53.08], [0.94, 7.36, 51.64], [2.75, 8.44, 48.64], [1.0, 9.51, 47.2], [0.79, 7.41, 45.76], [2.75, 8.44, 42.72], [1.0, 9.51, 41.28], [0.79, 7.41, 39.84], [2.61, 8.48, 36.84], [0.85, 9.53, 35.41], [0.65, 7.44, 33.96]], "relaxed_positions_A": [[2.7, 2.65, 6.92], [0.9, 4.25, 7.23], [2.7, 2.06, 9.26], [0.9, 0.46, 9.57], [2.7, 3.83, 12.29], [0.9, 2.24, 12.58], [2.7, 0.03, 14.65], [0.9, 1.63, 14.95], [2.7, 2.78, 17.55], [0.9, 4.38, 17.84], [2.7, 2.17, 19.91], [0.9, 0.58, 20.21], [2.7, 3.83, 22.81], [0.9, 2.24, 23.1], [2.7, 0.03, 25.17], [0.9, 1.63, 25.47], [2.69, 2.71, 28.21], [0.89, 4.31, 28.48], [2.7, 2.09, 30.56], [0.91, 0.47, 30.8], [2.7, 7.06, 6.92], [0.9, 8.66, 7.23], [2.7, 6.47, 9.26], [0.9, 4.87, 9.57], [2.7, 8.24, 12.29], [0.9, 6.64, 12.58], [2.7, 4.44, 14.65], [0.9, 6.03, 14.95], [2.7, 7.19, 17.55], [0.9, 8.79, 17.84], [2.7, 6.58, 19.91], [0.9, 4.99, 20.21], [2.7, 8.24, 22.81], [0.9, 6.64, 23.1], [2.7, 4.44, 25.17], [0.9, 6.03, 25.47], [2.68, 7.11, 28.2], [0.88, 8.71, 28.45], [2.67, 6.53, 30.55], [0.86, 4.93, 30.83], [2.7, 11.46, 6.92], [0.9, 13.07, 7.23], [2.7, 10.87, 9.26], [0.9, 9.28, 9.57], [2.7, 12.65, 12.29], [0.9, 11.05, 12.58], [2.7, 8.85, 14.65], [0.9, 10.44, 14.95], [2.7, 11.6, 17.55], [0.9, 13.2, 17.84], [2.7, 10.99, 19.91], [0.9, 9.4, 20.21], [2.7, 12.65, 22.81], [0.9, 11.05, 23.1], [2.7, 8.85, 25.17], [0.9, 10.44, 25.47], [2.7, 11.54, 28.08], [0.9, 13.14, 28.35], [2.69, 10.96, 30.44], [0.89, 9.37, 30.77], [2.7, 15.87, 6.92], [0.9, 17.47, 7.23], [2.7, 15.28, 9.26], [0.9, 13.69, 9.57], [2.7, 17.06, 12.29], [0.9, 15.46, 12.58], [2.7, 13.26, 14.65], [0.9, 14.85, 14.95], [2.7, 16.01, 17.55], [0.9, 17.61, 17.84], [2.7, 15.4, 19.91], [0.9, 13.81, 20.21], [2.7, 17.06, 22.81], [0.9, 15.46, 23.1], [2.7, 13.26, 25.17], [0.9, 14.85, 25.47], [2.72, 15.92, 28.21], [0.92, 17.52, 28.49], [2.71, 15.28, 30.54], [0.9, 13.66, 30.73], [2.7, 20.28, 6.92], [0.9, 21.88, 7.23], [2.7, 19.69, 9.26], [0.9, 18.09, 9.57], [2.7, 21.47, 12.29], [0.9, 19.87, 12.58], [2.7, 17.67, 14.65], [0.9, 19.26, 14.95], [2.7, 20.42, 17.55], [0.9, 22.02, 17.84], [2.7, 19.81, 19.91], [0.9, 18.22, 20.21], [2.7, 21.47, 22.81], [0.9, 19.87, 23.1], [2.7, 17.67, 25.17], [0.9, 19.26, 25.47], [2.73, 20.34, 28.17], [0.92, 21.94, 28.44], [2.75, 19.74, 30.52], [0.95, 18.15, 30.82], [0.85, 5.23, 54.51], [2.7, 6.29, 53.07], [2.49, 4.2, 51.63], [0.69, 5.28, 48.63], [2.55, 6.34, 47.19], [2.33, 4.25, 45.75], [0.69, 5.28, 42.71], [2.55, 6.34, 41.27], [2.33, 4.25, 39.83], [0.56, 5.33, 36.83], [2.4, 6.39, 35.39], [2.2, 4.29, 33.94], [2.4, 2.08, 54.51], [0.64, 3.14, 53.07], [0.43, 1.05, 51.63], [2.24, 2.13, 48.63], [0.49, 3.19, 47.19], [0.27, 1.1, 45.75], [2.24, 2.13, 42.71], [0.49, 3.19, 41.27], [0.27, 1.1, 39.83], [2.1, 2.18, 36.84], [0.35, 3.24, 35.4], [0.12, 1.15, 33.96], [0.34, 20.98, 54.51], [2.19, -0.01, 53.07], [1.97, 19.95, 51.63], [0.18, 21.03, 48.63], [2.03, 0.04, 47.19], [1.82, 20.0, 45.75], [0.18, 21.03, 42.71], [2.03, 0.04, 41.27], [1.82, 20.0, 39.83], [0.02, 21.07, 36.84], [1.87, 0.09, 35.41], [1.65, 20.05, 33.94], [1.88, 17.83, 54.51], [0.13, 18.89, 53.07], [3.52, 16.8, 51.63], [1.72, 17.88, 48.63], [3.58, 18.94, 47.19], [3.36, 16.85, 45.75], [1.72, 17.88, 42.71], [3.58, 18.94, 41.27], [3.36, 16.85, 39.83], [1.56, 17.93, 36.83], [3.41, 18.99, 35.39], [3.2, 16.9, 33.94], [3.42, 14.68, 54.51], [1.67, 15.74, 53.07], [1.46, 13.65, 51.63], [3.27, 14.73, 48.63], [1.52, 15.79, 47.19], [1.3, 13.7, 45.75], [3.27, 14.73, 42.71], [1.52, 15.79, 41.27], [1.3, 13.7, 39.83], [3.11, 14.78, 36.83], [1.35, 15.84, 35.39], [1.15, 13.75, 33.95], [1.37, 11.53, 54.51], [3.22, 12.59, 53.07], [3.0, 10.5, 51.63], [1.21, 11.58, 48.63], [3.06, 12.64, 47.19], [2.85, 10.55, 45.75], [1.21, 11.58, 42.71], [3.06, 12.64, 41.27], [2.85, 10.55, 39.83], [1.06, 11.62, 36.83], [2.9, 12.69, 35.4], [2.7, 10.6, 33.95], [2.91, 8.38, 54.51], [1.16, 9.44, 53.07], [0.94, 7.35, 51.63], [2.75, 8.43, 48.63], [1.0, 9.49, 47.19], [0.79, 7.4, 45.75], [2.75, 8.43, 42.71], [1.0, 9.49, 41.27], [0.79, 7.4, 39.83], [2.61, 8.47, 36.83], [0.85, 9.53, 35.39], [0.65, 7.44, 33.94]], "largest_force_eV_per_A": 0.023}, "run_times": ["structure search with the learned potential PET-MAD and D3 (184 atoms): 308 s on 16 vCPUs (AMD EPYC).", "r²SCAN+rVV10 potentials and edges of a bulk crystal in our DFT code, 2 runs (3 to 8 atoms): 5 to 6 s each on 16 vCPUs (AMD EPYC, Intel Xeon).", "HSE06 band edges of a bulk crystal in our DFT code, 2 runs (3 to 8 atoms): 6 to 8 s each on 16 vCPUs (AMD EPYC).", "r²SCAN+rVV10 relaxation of a slab in our DFT code (184 atoms): 538 s on 60 vCPUs (AMD EPYC).", "r²SCAN+rVV10 single point of a slab in our DFT code (184 atoms): 247 s on 60 vCPUs (AMD EPYC).", "r²SCAN+rVV10 relaxation of a slab in our DFT code, 2 runs (84 to 100 atoms): 88 to 153 s each on 16 vCPUs (AMD EPYC).", "r²SCAN+rVV10 single point of a slab in our DFT code, 2 runs (84 to 100 atoms): 90 to 133 s each on 16 vCPUs (AMD EPYC, Intel Xeon)."]}